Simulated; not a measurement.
{"material": "amorphous Si₇₂Sc₂₈ oxide", "family": "silicate, aluminate and oxynitride glasses", "design": {"Al": 0, "Mg": 0, "Sr": 0, "La": 0, "Y": 0, "Sc": 28, "Ta": 0, "Ti": 0, "nitrogen": 0}, "nominal_atomic_percent": {"Si": 25.18, "Sc": 9.79, "O": 65.03}, "method": "One small cell of this glass, which a learned potential quenched from the melt. r²SCAN in the DFT code relaxed the atoms without spin, in a cell whose volume the potential had set, and HSE06 was run on the result. A gap lies between a cell's highest filled and lowest empty levels at Γ, so tail and defect states count. The formation energy is from the elements' crystals and O₂ and N₂ molecules, with no correction. The quench is many orders of magnitude faster than any real melt's, and the glass has no hydrogen or pores, so a deposited film may be denser or lighter. This composition may crystallise or unmix when it is really melted.", "check_against_measurements": "None of these values has been checked against measurements.", "atoms_in_the_cell": {"O": 52, "Sc": 8, "Si": 20}, "shows_crystalline_order": false, "formation_energy_ev_per_atom": -3.092, "r2scan_gap_ev": 4.577, "hse06_gap_ev": 5.826, "relaxation": {"converged": true, "steps": 8, "energy_change_ev": -0.109, "largest_force_left_ev_per_angstrom": 0.048}, "structure_from_the_learned_potential": {"cubic_cell_side_angstrom": 10.481, "positions_angstrom": {"O": [[4.007, 8.603, 1.67], [4.901, 0.396, 1.463], [7.915, 2.262, 9.693], [3.566, 1.555, 9.679], [6.415, 7.27, 4.274], [0.912, 5.034, 6.173], [0.379, 2.101, 2.579], [9.547, 0.352, 4.001], [2.379, 4.446, 3.983], [1.688, 8.171, 6.957], [1.793, 10.218, 0.053], [7.483, 9.901, 5.338], [7.937, 10.202, 8.967], [2.932, 2.174, 1.782], [1.911, 6.937, 1.775], [3.493, 6.452, 7.845], [0.481, 2.342, 5.117], [5.114, 1.339, 5.923], [2.835, 0.938, 4.575], [0.087, 9.042, 8.77], [7.124, 5.239, 10.307], [6.633, 8.895, 2.236], [3.746, 6.685, 10.43], [6.865, 8.172, 7.633], [9.987, 4.555, 8.199], [3.613, 4.265, 9.398], [1.459, 5.826, 9.371], [9.832, 6.991, 7.258], [5.457, 2.95, 0.952], [8.671, 2.891, 4.041], [5.514, 9.336, 9.615], [9.963, 0.627, 10.332], [2.392, 2.677, 7.603], [9.994, 9.28, 6.071], [5.159, 2.852, 8.031], [8.842, 8.343, 3.752], [9.752, 1.503, 7.897], [0.483, 6.425, 4.025], [9.657, 5.868, 0.157], [8.108, 6.728, 1.966], [4.213, 8.568, 6.36], [4.949, 9.935, 3.944], [6.779, 4.658, 4.058], [7.079, 3.081, 6.205], [4.637, 4.038, 5.696], [7.744, 7.817, 10.078], [8.806, 4.915, 5.834], [10.273, 8.689, 0.99], [0.595, 3.499, 10.341], [4.401, 6.111, 2.5], [2.938, 6.54, 5.286], [4.896, 2.053, 3.434]], "Sc": [[0.025, 7.142, 2.193], [6.426, 3.483, 9.839], [6.119, 8.619, 5.909], [0.524, 2.737, 7.089], [5.011, 5.456, 4.241], [2.107, 2.537, 3.712], [3.867, 10.142, 10.223], [1.186, 1.805, 0.677]], "Si": [[4.418, 0.911, 4.538], [0.142, 8.421, 7.279], [6.978, 8.879, 9.065], [3.082, 5.8, 9.263], [3.482, 6.988, 1.542], [8.965, 9.605, 4.858], [0.277, 9.622, 10.283], [0.167, 4.907, 9.714], [4.56, 2.011, 1.834], [8.818, 1.062, 9.148], [5.16, 9.512, 2.38], [7.441, 7.748, 3.1], [7.816, 3.905, 4.987], [1.641, 5.625, 4.767], [9.922, 1.9, 3.923], [3.586, 2.796, 8.655], [9.939, 5.473, 6.806], [5.479, 2.877, 6.388], [8.061, 6.421, 0.306], [3.098, 7.483, 6.643]]}}, "structure_relaxed_by_dft": {"cubic_cell_side_angstrom": 10.481, "positions_angstrom": {"O": [[4.014, 8.609, 1.672], [4.892, 0.404, 1.474], [7.904, 2.259, 9.667], [3.677, 1.532, 9.628], [6.429, 7.298, 4.298], [0.944, 5.035, 6.185], [0.364, 2.095, 2.588], [9.593, 0.333, 4.0], [2.344, 4.441, 3.95], [1.673, 8.112, 6.927], [1.799, 10.242, 0.034], [7.476, 9.933, 5.308], [7.946, 10.197, 8.912], [2.879, 2.162, 1.726], [1.921, 6.961, 1.798], [3.472, 6.415, 7.865], [0.484, 2.367, 5.096], [5.116, 1.352, 5.92], [2.794, 0.939, 4.647], [0.102, 9.022, 8.759], [7.097, 5.238, 10.323], [6.624, 8.911, 2.257], [3.742, 6.684, 10.444], [6.894, 8.16, 7.597], [9.994, 4.536, 8.185], [3.612, 4.248, 9.449], [1.453, 5.798, 9.417], [9.8, 6.98, 7.246], [5.43, 2.967, 0.992], [8.641, 2.851, 4.033], [5.519, 9.34, 9.564], [9.956, 0.611, 10.32], [2.399, 2.697, 7.64], [9.964, 9.285, 6.091], [5.187, 2.912, 8.024], [8.856, 8.347, 3.743], [9.766, 1.521, 7.895], [0.513, 6.476, 4.069], [9.635, 5.865, 0.139], [8.093, 6.738, 1.971], [4.224, 8.524, 6.399], [4.923, 9.967, 3.952], [6.815, 4.679, 4.055], [7.093, 3.069, 6.192], [4.67, 4.05, 5.672], [7.724, 7.812, 10.068], [8.851, 4.875, 5.813], [10.301, 8.684, 0.97], [0.535, 3.483, 10.343], [4.411, 6.122, 2.509], [2.986, 6.507, 5.282], [4.758, 2.094, 3.439]], "Sc": [[0.063, 7.196, 2.246], [6.432, 3.468, 9.89], [6.124, 8.649, 5.907], [0.544, 2.732, 7.076], [5.041, 5.457, 4.245], [2.129, 2.531, 3.698], [3.893, 10.136, 10.206], [1.102, 1.812, 0.703]], "Si": [[4.37, 0.924, 4.557], [0.132, 8.396, 7.267], [6.989, 8.867, 9.031], [3.073, 5.781, 9.289], [3.494, 6.997, 1.551], [8.954, 9.609, 4.859], [0.3, 9.617, 10.265], [0.141, 4.897, 9.707], [4.507, 2.013, 1.822], [8.822, 1.059, 9.13], [5.148, 9.525, 2.4], [7.442, 7.766, 3.105], [7.826, 3.894, 4.982], [1.666, 5.63, 4.773], [9.921, 1.894, 3.932], [3.623, 2.809, 8.656], [9.964, 5.465, 6.796], [5.493, 2.891, 6.379], [8.047, 6.417, 0.314], [3.109, 7.438, 6.646]]}}, "run_times": ["a learned potential's quench at 7 K/ps in LAMMPS, 4 melts to a run, 4 runs (398 to 403 atoms): 3,692 to 4,913 s each on 4 vCPUs (AMD EPYC).", "a learned potential's quench of 6 small cells in LAMMPS (80 atoms): 195 s on 4 vCPUs (AMD EPYC).", "r²SCAN relaxation, 6 runs (80 atoms): 32 to 164 s each on 16 vCPUs (AMD EPYC, Intel Xeon).", "r²SCAN single point, 6 runs (80 atoms): 6 to 20 s each on 16 vCPUs (Intel Xeon).", "HSE06 single point, 6 runs (80 atoms): 16 to 44 s each on 16 vCPUs (AMD EPYC, Intel Xeon)."]}